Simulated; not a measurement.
{"series": "Ordered monolayers: R–OH → RO* + H*; bare GaN(10-10); 3.04 molecules per nm²", "what_changes": "the tail", "about": "These values are gathered from the members' own records, and the series may have further members that aren't given here. A pair of members is compared in the methods that have both. The methods disagree on it if two put it in opposite orders, each by more than any stated margin, and it's otherwise too close to tell if one is within that margin. Signs are counted likewise. A percentage is null where the mean size is within the margin. Agreement between methods doesn't show that they're right.", "quantities": [{"quantity": "the energy of the equation, per molecule, in eV", "methods_and_checks": ["Plane-wave PAW DFT in VASP 6.6.1, at 0 K with no vibrations. rev-vdW-DF2 relaxed the structures, and r²SCAN+rVV10, optB88-vdW and BEEF-vdW are single points on those. These calculations missed our marks against measured monolayers, as their changes of work function are off by 69 to 87%, mostly too negative, and their energies are unchecked. A second, harder search of 55 random layers found a packing over 0.1 eV lower for 3 of them, by up to 0.3 eV (16%). It moved their changes of work function, which depend strongly on the packing, by about 0.14 eV (12%) on average, and by up to 1.6 eV."], "members": [{"member": "R = butyl", "rev-vdW-DF2": -2.82, "r²SCAN+rVV10": -3.04, "optB88-vdW": -3.04, "BEEF-vdW": -2.57}, {"member": "R = phenyl", "rev-vdW-DF2": -3.16, "r²SCAN+rVV10": -3.45, "optB88-vdW": -3.37, "BEEF-vdW": -2.77}, {"member": "R = octyl", "rev-vdW-DF2": -3.02, "r²SCAN+rVV10": -3.22, "optB88-vdW": -3.35, "BEEF-vdW": -2.79}, {"member": "R = 1H,1H,2H,2H-perfluorodecyl", "rev-vdW-DF2": -3.11, "r²SCAN+rVV10": -3.46, "optB88-vdW": -3.67, "BEEF-vdW": -3.18}, {"member": "R = octadecyl", "rev-vdW-DF2": -3.83, "r²SCAN+rVV10": -4.05, "optB88-vdW": -4.53, "BEEF-vdW": -3.29}], "agreement": {"margin": 0.1, "all methods": {"on_each_member's_sign": {"agree": 5, "disagree": 0}, "on_each_pair's_order": {"agree": 7, "disagree": 0, "too_close_to_tell": 3}}, "r²SCAN+rVV10 against rev-vdW-DF2": {"on_each_member's_sign": {"agree": 5, "disagree": 0}, "on_each_pair's_order": {"agree": 8, "disagree": 0, "too_close_to_tell": 2}, "mean_difference": -0.256, "mean_absolute_difference_as_percent_of_the_mean_size": 8.0, "mean_absolute_difference_in_changes_between_members_as_percent_of_their_mean_size": 17.1}, "optB88-vdW against rev-vdW-DF2": {"on_each_member's_sign": {"agree": 5, "disagree": 0}, "on_each_pair's_order": {"agree": 7, "disagree": 0, "too_close_to_tell": 3}, "mean_difference": -0.404, "mean_absolute_difference_as_percent_of_the_mean_size": 12.7, "mean_absolute_difference_in_changes_between_members_as_percent_of_their_mean_size": 61.1}, "BEEF-vdW against rev-vdW-DF2": {"on_each_member's_sign": {"agree": 5, "disagree": 0}, "on_each_pair's_order": {"agree": 7, "disagree": 0, "too_close_to_tell": 3}, "mean_difference": 0.268, "mean_absolute_difference_as_percent_of_the_mean_size": 9.3, "mean_absolute_difference_in_changes_between_members_as_percent_of_their_mean_size": 63.9}}}, {"quantity": "the change of work function, in eV", "methods_and_checks": ["Plane-wave PAW DFT in VASP 6.6.1, at 0 K with no vibrations. rev-vdW-DF2 relaxed the structures, and r²SCAN+rVV10, optB88-vdW and BEEF-vdW are single points on those. These calculations missed our marks against measured monolayers, as their changes of work function are off by 69 to 87%, mostly too negative, and their energies are unchecked. A second, harder search of 55 random layers found a packing over 0.1 eV lower for 3 of them, by up to 0.3 eV (16%). It moved their changes of work function, which depend strongly on the packing, by about 0.14 eV (12%) on average, and by up to 1.6 eV."], "members": [{"member": "R = butyl", "rev-vdW-DF2": -0.36, "r²SCAN+rVV10": -0.3, "optB88-vdW": -0.34, "BEEF-vdW": -0.23}, {"member": "R = phenyl", "rev-vdW-DF2": -0.89, "r²SCAN+rVV10": -0.85, "optB88-vdW": -0.88, "BEEF-vdW": -0.79}, {"member": "R = octyl", "rev-vdW-DF2": -0.06, "r²SCAN+rVV10": 0.0, "optB88-vdW": -0.05, "BEEF-vdW": 0.05}, {"member": "R = 1H,1H,2H,2H-perfluorodecyl", "rev-vdW-DF2": 0.84, "r²SCAN+rVV10": 0.92, "optB88-vdW": 0.85, "BEEF-vdW": 0.96}, {"member": "R = octadecyl", "rev-vdW-DF2": -0.18, "r²SCAN+rVV10": -0.12, "optB88-vdW": -0.17, "BEEF-vdW": -0.07}], "agreement": {"margin": 0.3, "all methods": {"on_each_member's_sign": {"agree": 2, "disagree": 0, "too_close_to_tell": 3}, "on_each_pair's_order": {"agree": 7, "disagree": 0, "too_close_to_tell": 3}}, "r²SCAN+rVV10 against rev-vdW-DF2": {"on_each_member's_sign": {"agree": 2, "disagree": 0, "too_close_to_tell": 3}, "on_each_pair's_order": {"agree": 7, "disagree": 0, "too_close_to_tell": 3}, "mean_difference": 0.06, "mean_absolute_difference_as_percent_of_the_mean_size": 12.9, "mean_absolute_difference_in_changes_between_members_as_percent_of_their_mean_size": 2.1}, "optB88-vdW against rev-vdW-DF2": {"on_each_member's_sign": {"agree": 3, "disagree": 0, "too_close_to_tell": 2}, "on_each_pair's_order": {"agree": 7, "disagree": 0, "too_close_to_tell": 3}, "mean_difference": 0.012, "mean_absolute_difference_as_percent_of_the_mean_size": 2.6, "mean_absolute_difference_in_changes_between_members_as_percent_of_their_mean_size": 0.5}, "BEEF-vdW against rev-vdW-DF2": {"on_each_member's_sign": {"agree": 2, "disagree": 0, "too_close_to_tell": 3}, "on_each_pair's_order": {"agree": 7, "disagree": 0, "too_close_to_tell": 3}, "mean_difference": 0.114, "mean_absolute_difference_as_percent_of_the_mean_size": 24.5, "mean_absolute_difference_in_changes_between_members_as_percent_of_their_mean_size": 1.9}}}]}